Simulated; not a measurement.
{"formula": "CaAlGe", "space_group": "P-6m2", "property": "plasma frequency and Fermi velocity", "method": {"name": "r²SCAN", "program": "The DFT code and BoltzTraP2 26.3.1", "known_error": "In our tests on 28 metals, its plasma frequencies missed the measured ones by 13% in the median and were mostly too high, most of all in the magnets Fe and FeSn, at 1.7 and 2.6 times the measured."}, "notes": ["BoltzTraP2 interpolated the bands from 880 irreducible k-points. The sums over the Fermi surface are at 300 K, without spin–orbit coupling. The plasma frequency is Drude's, unscreened. All electrons are taken to have one mean free path λ, which isn't calculated. Correlations that make electrons heavier are left out."], "caution": "The crystal's structure or ground state is in some doubt; see the notes after the results.", "values": {"plasma_frequency_eV": 2.44, "rms_fermi_velocity_1e5_m_per_s": 4.74, "resistivity_times_mean_free_path_1e-16_ohm_m2": 40.8, "lowest_plasma_frequency_eV": 1.66, "highest_plasma_frequency_eV": 2.75, "resistivity_times_mean_free_path_along_best_axis_1e-16_ohm_m2": 32.4, "resistivity_times_mean_free_path_along_worst_axis_1e-16_ohm_m2": 84.9}, "structure": {"cell": {"a": 4.227, "c": 21.972}, "sites": [["Ca", "1a", 0, 0, 0], ["Ca", "2g", 0, 0, 0.1982], ["Ca", "2g", 0, 0, 0.4014], ["Al", "1d", "1/3", "2/3", 0.5], ["Al", "2h", "1/3", "2/3", 0.3127], ["Al", "2i", "2/3", "1/3", 0.082], ["Ge", "1f", "2/3", "1/3", 0.5], ["Ge", "2h", "1/3", "2/3", 0.1083], ["Ge", "2i", "2/3", "1/3", 0.2884]], "relaxed_in": "r²SCAN", "starting_structure": "a guess, made by putting other elements into another crystal's structure, and relaxing or resizing it with learned potentials"}, "ground_state": {"method": "r²SCAN", "program": "dft", "energy_above_hull_meV_per_atom": 26, "magnetic_order": "none"}, "notes_on_the_results": {"notes": ["The plasma frequency is 2.75 eV in the ab plane and 1.66 along c, with a root mean square of 2.44. On their own k-mesh, these sums have 0.23 states per eV and atom at the Fermi level.", "The resistivity times λ is 32.4 × 10⁻¹⁶ Ω m² in the ab plane and 84.9 along c, with a harmonic mean of 40.8.", "The remaining notes are on the crystal's structure and ground state.", "Another structure of this formula, one built by analogy with a form of CaGaGe, in space group P6_3/mmc, lies 7 meV per atom below the crystal."]}, "run_times": {"this_property": ["r²SCAN single point with band energies, 9 runs (15 atoms, 162 k-points): from 9 s (bands at 32 k-points) to 86 s (bands at 320 k-points) on 16 vCPUs, summing to 6.6 min.", "BoltzTraP2, band interpolation and Boltzmann transport, 5 runs (15 atoms, 6 bands): from 4 s (32 irreducible k-points) to 14 s (880 irreducible k-points) on 4 vCPUs (AMD EPYC), summing to 33 s.", "Together these used 1.8 vCPU-hours."]}}